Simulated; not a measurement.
{"series": "Thermal ALD on Rh(100) from Rh(acac)(CO)2", "what_changes": "the co-reactant", "about": "These values are gathered from the members' own records, and the series may have further members that aren't given here. A pair of members is compared in the methods that have both. The methods disagree on it if two put it in opposite orders, each by more than any stated margin, and it's otherwise too close to tell if one is within that margin. Signs are counted likewise. A percentage is null where the mean size is within the margin. Agreement between methods doesn't show that they're right.", "quantities": [{"quantity": "the lowest temperature at which the film grows, limited or not, in K", "methods_and_checks": ["Our own mean-field simulations of thermal ALD on one face of the film, every 25 °C from 50 to 650 °C, with rate constants from plane-wave DFT: rev-vdW-DF2's structures and vibrations, and each functional's single points. Doses are 10 Pa of the precursor for 2 s and 100 Pa of each co-reactant for 10 s. optB88-vdW is close kin to rev-vdW-DF2, and RPBE has no dispersion, which can give a molecule a false barrier to landing. The model has only the film's own surface and buries free carbon only where a quantity says so, so it can miss the decomposition that ends a real window. It assumes that by-products never return, so that an uphill cycle can run, that a dose of Si or B limits itself, and that just one layer of a compound film can react in a cycle, and mixes freely. It also assumes that H and a co-reactant's own species don't crowd the precursor's, though in DFT's layers they do. Many windows rest on that, so a note gives rev-vdW-DF2's value with shared crowding where it differs. Each cycle has its own list of steps, whose choice can change a carbon-bearing precursor's growth hundreds of times, and decide whether there is any. A full layer can jam, since a step's products need their whole size in it, which can give a false lack of growth. Growth can be very sensitive to those sizes: making one residue 7% smaller cut one cycle's a hundredfold, and giving fragments that differ only in H their own sizes, in place of one, moved some onsets by over 200 K, in several functionals alike. Growth counts as the film's where it's near its composition, the precursor doesn't go on depositing with its residues, and no one foreign solid stays favoured, with over one atom a nm² of its foreign elements on the face, through all the doses (in unlimited growth, the precursor's) of the last cycle, or of most of the last ones where they swing. One usually is after some dose, so a real film may be impure. Growth doesn't count as self-limited where a longer dose of the precursor, or of a co-reactant with Al or Zn, was found to raise the deposit steeply, to several layers. All four functionals put every checked deposition from a halide, a carbonyl or RuO4 too far uphill, by about half of its enthalpy's mean size, so a lack of growth, or etching, may be false even where they agree. This model missed our pass mark against published processes (70% of each outcome right, and temperatures within 50 K, better than guessing their median and 75% in order). So did an earlier version, whose cases guided its changes. It ran at its own doses, on flat faces, and is fitted to no case, but wasn't built blind to any. Growth counted, self-limited or not, at any temperature that the paper tried, unless one foreign solid stayed favoured. The figures are rev-vdW-DF2's. Its new cases are too few for a pass. Of 6 processes that grew the metal, it grew it in 3, but all of those are just old cases with one more dose. In 6 that grew an oxide or a nitride, it grew no metal, but nothing else either. For 7 precursors, its temperatures of decomposition were a mean 219 K from the published ones (42% of the absolute temperature; +162 K with its sign), or 120 K (23%; +40 K) if their carbon can become graphite, against 85 K for guessing their median. Many of the published ones are only upper bounds, and one is disputed. On the old cases, which are no test of the changes, it grew the metal in 19 of the 24 that did (RPBE in 4, and rev-vdW-DF2 in 2 if every adsorbate crowds every other), and wrongly in 3 of the 11 that didn't. It was off by 78 K (16%; +58 K) in 18 lowest reported temperatures of growth, against 47 K for guessing, and by 267 K (50%; +255 K) in 8 of decomposition, or 126 K (24%; +37 K) with graphite, against 86 K. Temperatures outside 50 to 650 °C count as those ends, and without graphite 9 of the 15 precursors didn't decompose below 650 °C. Most of the processes that grew the metal burn the ligands of Ru, Rh or Ir, and none confirms the model's growth from a chloride, or of a silicide or an aluminide. The model also missed our pass mark on published processes for Co, Cu, Ni, Pt, W and four nitrides, with no silicide or aluminide among them. They were listed beforehand, but the model was then changed after runs on closely related cycles, and a few weren't calculated. In rev-vdW-DF2 it grew the metal in 13 of 15 that did (7 if every adsorbate crowds every other, and 4 in RPBE), though two of those were only a Cu precursor's own decomposition. The count stayed at 13 until more of nitrogen's steps were added, which made it 14, but that came after these results had been seen, so the gain is no test. It grew the metal in just 2 of 12 more that had been set aside as poorer tests. It grew a conducting nitride in 2 of 10 that did, and only from 450 °C. Of 28 that gave an oxide, another nitride or nothing, it wrongly grew the conductor in 11 (4 with that crowding), and nothing in 14. With O₂ or O₃ as the only co-reactant, all 12 processes of Co, Cu, Ni and W really gave oxides, but it gave the metal in 7. It was off by a mean 122 K (23% of the absolute temperature; +89 K with its sign) in 11 lowest reported temperatures of growth, most of all on the nitrides, against 79 K for guessing their median. In 11 temperatures of decomposition, many only bounds and none on Cu or Ni, it was off by 264 K (51%; +264 K), or 135 K (26%; +84 K) with graphite, against 66 K. Those figures count as 650 °C the 2 that didn't grow below that, and the 7 that didn't decompose (1 with graphite)."], "members": [{"member": "Al(CH3)3", "note": "None up to 923 K in rev-vdW-DF2, r²SCAN+rVV10, optB88-vdW and RPBE. The precursor's carbon has no sink in the model's main runs, so any that stays shuts the face, and limits the growth by assumption. A lack of deposition by the precursor alone, or a window's upper end, is therefore no sign that it's stable. In the other limit, if its carbon can also become graphite with no barrier, which may be too easy, the precursor alone first goes on depositing at 125 °C in rev-vdW-DF2. Only bare C atoms and chains become graphite, so any other fragments can jam the face, and delay that by over 100 K. Near or below the simulated amounts of C*, DFT's layers rebuild the face or react, so their saturation is unsure, and a real face may go on reacting."}, {"member": "B2H6", "note": "None up to 923 K in rev-vdW-DF2, r²SCAN+rVV10, optB88-vdW and RPBE. The precursor's carbon has no sink in the model's main runs, so any that stays shuts the face, and limits the growth by assumption. A lack of deposition by the precursor alone, or a window's upper end, is therefore no sign that it's stable. In the other limit, if its carbon can also become graphite with no barrier, which may be too easy, the precursor alone first goes on depositing at 125 °C in rev-vdW-DF2. Only bare C atoms and chains become graphite, so any other fragments can jam the face, and delay that by over 100 K. Near or below the simulated amounts of B* and C*, DFT's layers rebuild the face or react, so their saturation is unsure, and a real face may go on reacting."}, {"member": "CH3OH", "note": "None up to 923 K in rev-vdW-DF2, r²SCAN+rVV10, optB88-vdW and RPBE. The precursor's carbon has no sink in the model's main runs, so any that stays shuts the face, and limits the growth by assumption. A lack of deposition by the precursor alone, or a window's upper end, is therefore no sign that it's stable. In the other limit, if its carbon can also become graphite with no barrier, which may be too easy, the precursor alone first goes on depositing at 125 °C in rev-vdW-DF2. Only bare C atoms and chains become graphite, so any other fragments can jam the face, and delay that by over 100 K. Near or below the simulated amounts of C*, DFT's layers rebuild the face or react, so their saturation is unsure, and a real face may go on reacting."}, {"member": "H2", "note": "None up to 923 K in optB88-vdW and RPBE. With shared crowding, none. The cycles already deposit from 398 K in optB88-vdW (solid C), and only the favouring of that solid keeps this from counting. How much of it would form wasn't calculated. At 275 °C rev-vdW-DF2 favours solid C after Rh(acac)(CO)2, by 0.77 eV an atom. The model keeps such atoms on top, for another dose to remove, so a real film may be less pure, or that solid. The precursor's carbon has no sink in the model's main runs, so any that stays shuts the face, and limits the growth by assumption. A lack of deposition by the precursor alone, or a window's upper end, is therefore no sign that it's stable. In the other limit, if its carbon can also become graphite with no barrier, which may be too easy, the precursor alone first goes on depositing at 125 °C in rev-vdW-DF2. Only bare C atoms and chains become graphite, so any other fragments can jam the face, and delay that by over 100 K. Near or below the simulated amounts of C*, DFT's layers rebuild the face or react, so their saturation is unsure, and a real face may go on reacting.", "rev-vdW-DF2": 398.0, "r²SCAN+rVV10": 423.0}, {"member": "H2O", "note": "With shared crowding, 698 K. The cycles already deposit from 448 K in rev-vdW-DF2 (solid C), 473 K in r²SCAN+rVV10 (solid C), 423 K in optB88-vdW (solid C) and 523 K in RPBE (solid C), and only the favouring of that solid keeps this from counting. How much of it would form wasn't calculated. At 325 °C rev-vdW-DF2 favours solid C after Rh(acac)(CO)2, by 0.77 eV an atom. The model keeps such atoms on top, for another dose to remove, so a real film may be less pure, or that solid. The precursor's carbon has no sink in the model's main runs, so any that stays shuts the face, and limits the growth by assumption. A lack of deposition by the precursor alone, or a window's upper end, is therefore no sign that it's stable. In the other limit, if its carbon can also become graphite with no barrier, which may be too easy, the precursor alone first goes on depositing at 125 °C in rev-vdW-DF2. Only bare C atoms and chains become graphite, so any other fragments can jam the face, and delay that by over 100 K. Near or below the simulated amounts of C* and O*, DFT's layers rebuild the face or react, so their saturation is unsure, and a real face may go on reacting.", "rev-vdW-DF2": 498.0, "r²SCAN+rVV10": 523.0, "optB88-vdW": 473.0, "RPBE": 548.0}, {"member": "HCOOH", "note": "The cycles already deposit from 573 K in rev-vdW-DF2 (solid C), 598 K in r²SCAN+rVV10 (solid C) and 573 K in optB88-vdW (solid C), and only the favouring of that solid keeps this from counting. How much of it would form wasn't calculated. At 400 °C rev-vdW-DF2 favours solid C after Rh(acac)(CO)2, by 0.72 eV an atom. The model keeps such atoms on top, for another dose to remove, so a real film may be less pure, or that solid. The precursor's carbon has no sink in the model's main runs, so any that stays shuts the face, and limits the growth by assumption. A lack of deposition by the precursor alone, or a window's upper end, is therefore no sign that it's stable. In the other limit, if its carbon can also become graphite with no barrier, which may be too easy, the precursor alone first goes on depositing at 125 °C in rev-vdW-DF2. Only bare C atoms and chains become graphite, so any other fragments can jam the face, and delay that by over 100 K. Near or below the simulated amounts of C*, DFT's layers rebuild the face or react, so their saturation is unsure, and a real face may go on reacting.", "rev-vdW-DF2": 673.0, "r²SCAN+rVV10": 723.0, "optB88-vdW": 673.0, "RPBE": 748.0}, {"member": "N2H4", "note": "With shared crowding, 748 K. The cycles already deposit from 623 K in rev-vdW-DF2 (solid C), 573 K in r²SCAN+rVV10 (solid C) and 623 K in optB88-vdW (solid C), and only the favouring of that solid keeps this from counting. How much of it would form wasn't calculated. The precursor's carbon has no sink in the model's main runs, so any that stays shuts the face, and limits the growth by assumption. A lack of deposition by the precursor alone, or a window's upper end, is therefore no sign that it's stable. In the other limit, if its carbon can also become graphite with no barrier, which may be too easy, the precursor alone first goes on depositing at 125 °C in rev-vdW-DF2. Only bare C atoms and chains become graphite, so any other fragments can jam the face, and delay that by over 100 K. Near or below the simulated amounts of C*, DFT's layers rebuild the face or react, so their saturation is unsure, and a real face may go on reacting.", "rev-vdW-DF2": 698.0, "r²SCAN+rVV10": 723.0, "optB88-vdW": 698.0, "RPBE": 723.0}, {"member": "NH3", "note": "With shared crowding, 823 K. The cycles already deposit from 698 K in rev-vdW-DF2 (solid C), 698 K in r²SCAN+rVV10 (solid C) and 698 K in optB88-vdW (solid C), and only the favouring of that solid keeps this from counting. How much of it would form wasn't calculated. The precursor's carbon has no sink in the model's main runs, so any that stays shuts the face, and limits the growth by assumption. A lack of deposition by the precursor alone, or a window's upper end, is therefore no sign that it's stable. In the other limit, if its carbon can also become graphite with no barrier, which may be too easy, the precursor alone first goes on depositing at 125 °C in rev-vdW-DF2. Only bare C atoms and chains become graphite, so any other fragments can jam the face, and delay that by over 100 K. Near or below the simulated amounts of C* and N*, DFT's layers rebuild the face or react, so their saturation is unsure, and a real face may go on reacting.", "rev-vdW-DF2": 748.0, "r²SCAN+rVV10": 773.0, "optB88-vdW": 798.0, "RPBE": 823.0}, {"member": "O2", "note": "With shared crowding, 673 K. At 250 °C rev-vdW-DF2 favours solid C after Rh(acac)(CO)2, by 0.76 eV an atom; and RhO2 after O2, by 0.48 eV an atom. The model keeps such atoms on top, for another dose to remove, so a real film may be less pure, or that solid. The precursor's carbon has no sink in the model's main runs, so any that stays shuts the face, and limits the growth by assumption. A lack of deposition by the precursor alone, or a window's upper end, is therefore no sign that it's stable. In the other limit, if its carbon can also become graphite with no barrier, which may be too easy, the precursor alone first goes on depositing at 125 °C in rev-vdW-DF2. Only bare C atoms and chains become graphite, so any other fragments can jam the face, and delay that by over 100 K. RhO2 leaves as fast as its vapour pressure in the model allows at 350 to 425 °C in RPBE. That rate is an upper bound, and the pressure can be several powers of ten off, so any etching, onset or end of growth there is unsure. At 100 °C in rev-vdW-DF2 the cycles don't settle, but swing, and their mean is given. Such swings need the model's uniform layer, and may not be real. Up to 400 °C the film is etched as RhO2 in only some functionals (400 °C in RPBE), so that may be their error. At 400 °C that gas's vapour pressure is about 1e-16 Pa in rev-vdW-DF2, 1e-21 Pa in r²SCAN+rVV10, 1e-17 Pa in optB88-vdW and 1e-4 Pa in RPBE. Near or below the simulated amounts of C* and O*, DFT's layers rebuild the face or react, so their saturation is unsure, and a real face may go on reacting.", "rev-vdW-DF2": 373.0, "r²SCAN+rVV10": 348.0, "optB88-vdW": 448.0, "RPBE": 373.0}, {"member": "O2 and then H2", "note": "Perhaps lower in rev-vdW-DF2. With shared crowding, 448 K. At 225 °C rev-vdW-DF2 favours solid C after Rh(acac)(CO)2, by 0.73 eV an atom; and RhO2 after O2, by 0.50 eV an atom. The model keeps such atoms on top, for another dose to remove, so a real film may be less pure, or that solid. The precursor's carbon has no sink in the model's main runs, so any that stays shuts the face, and limits the growth by assumption. A lack of deposition by the precursor alone, or a window's upper end, is therefore no sign that it's stable. In the other limit, if its carbon can also become graphite with no barrier, which may be too easy, the precursor alone first goes on depositing at 125 °C in rev-vdW-DF2. Only bare C atoms and chains become graphite, so any other fragments can jam the face, and delay that by over 100 K. RhO2 leaves as fast as its vapour pressure in the model allows at 350 to 425 °C in RPBE. That rate is an upper bound, and the pressure can be several powers of ten off, so any etching, onset or end of growth there is unsure. At 75 °C in optB88-vdW the cycles don't settle, but swing, and their mean is given. Such swings need the model's uniform layer, and may not be real. Up to 400 °C the film is etched as RhO2 in only some functionals (400 °C in RPBE), so that may be their error. At 400 °C that gas's vapour pressure is about 1e-16 Pa in rev-vdW-DF2, 1e-21 Pa in r²SCAN+rVV10, 1e-17 Pa in optB88-vdW and 1e-4 Pa in RPBE. Near or below the simulated amounts of C* and O*, DFT's layers rebuild the face or react, so their saturation is unsure, and a real face may go on reacting.", "rev-vdW-DF2": 323.0, "r²SCAN+rVV10": 348.0, "optB88-vdW": 348.0, "RPBE": 348.0}, {"member": "O3", "note": "With shared crowding, 673 K. At 250 °C rev-vdW-DF2 favours solid C after Rh(acac)(CO)2, by 0.76 eV an atom; and RhO2 after O3, by 0.48 eV an atom. The model keeps such atoms on top, for another dose to remove, so a real film may be less pure, or that solid. The precursor's carbon has no sink in the model's main runs, so any that stays shuts the face, and limits the growth by assumption. A lack of deposition by the precursor alone, or a window's upper end, is therefore no sign that it's stable. In the other limit, if its carbon can also become graphite with no barrier, which may be too easy, the precursor alone first goes on depositing at 125 °C in rev-vdW-DF2. Only bare C atoms and chains become graphite, so any other fragments can jam the face, and delay that by over 100 K. RhO2 leaves as fast as its vapour pressure in the model allows at 350 to 450 °C in RPBE. That rate is an upper bound, and the pressure can be several powers of ten off, so any etching, onset or end of growth there is unsure. At 100 °C in rev-vdW-DF2 the cycles don't settle, but swing, and their mean is given. Such swings need the model's uniform layer, and may not be real. Up to 400 °C the film is etched as RhO2 in only some functionals (400 °C in RPBE), so that may be their error. At 400 °C that gas's vapour pressure is about 1e-16 Pa in rev-vdW-DF2, 1e-21 Pa in r²SCAN+rVV10, 1e-17 Pa in optB88-vdW and 1e-4 Pa in RPBE. Near or below the simulated amounts of C* and O*, DFT's layers rebuild the face or react, so their saturation is unsure, and a real face may go on reacting.", "rev-vdW-DF2": 373.0, "r²SCAN+rVV10": 348.0, "optB88-vdW": 448.0, "RPBE": 373.0}, {"member": "O3 and then H2", "note": "Perhaps lower in rev-vdW-DF2. With shared crowding, 448 K. At 225 °C rev-vdW-DF2 favours solid C after Rh(acac)(CO)2, by 0.73 eV an atom; and RhO2 after O3, by 0.50 eV an atom. The model keeps such atoms on top, for another dose to remove, so a real film may be less pure, or that solid. The precursor's carbon has no sink in the model's main runs, so any that stays shuts the face, and limits the growth by assumption. A lack of deposition by the precursor alone, or a window's upper end, is therefore no sign that it's stable. In the other limit, if its carbon can also become graphite with no barrier, which may be too easy, the precursor alone first goes on depositing at 125 °C in rev-vdW-DF2. Only bare C atoms and chains become graphite, so any other fragments can jam the face, and delay that by over 100 K. RhO2 leaves as fast as its vapour pressure in the model allows at 350 to 450 °C in RPBE. That rate is an upper bound, and the pressure can be several powers of ten off, so any etching, onset or end of growth there is unsure. At 75 °C in optB88-vdW the cycles don't settle, but swing, and their mean is given. Such swings need the model's uniform layer, and may not be real. Up to 400 °C the film is etched as RhO2 in only some functionals (400 °C in RPBE), so that may be their error. At 400 °C that gas's vapour pressure is about 1e-16 Pa in rev-vdW-DF2, 1e-21 Pa in r²SCAN+rVV10, 1e-17 Pa in optB88-vdW and 1e-4 Pa in RPBE. Near or below the simulated amounts of C* and O*, DFT's layers rebuild the face or react, so their saturation is unsure, and a real face may go on reacting.", "rev-vdW-DF2": 323.0, "r²SCAN+rVV10": 348.0, "optB88-vdW": 348.0, "RPBE": 348.0}, {"member": "Si2H6", "note": "None up to 923 K in rev-vdW-DF2, r²SCAN+rVV10, optB88-vdW and RPBE. The precursor's carbon has no sink in the model's main runs, so any that stays shuts the face, and limits the growth by assumption. A lack of deposition by the precursor alone, or a window's upper end, is therefore no sign that it's stable. In the other limit, if its carbon can also become graphite with no barrier, which may be too easy, the precursor alone first goes on depositing at 125 °C in rev-vdW-DF2. Only bare C atoms and chains become graphite, so any other fragments can jam the face, and delay that by over 100 K. Near or below the simulated amounts of C*, DFT's layers rebuild the face or react, so their saturation is unsure, and a real face may go on reacting."}, {"member": "SiH4", "note": "None up to 923 K in rev-vdW-DF2, r²SCAN+rVV10, optB88-vdW and RPBE. The precursor's carbon has no sink in the model's main runs, so any that stays shuts the face, and limits the growth by assumption. A lack of deposition by the precursor alone, or a window's upper end, is therefore no sign that it's stable. In the other limit, if its carbon can also become graphite with no barrier, which may be too easy, the precursor alone first goes on depositing at 125 °C in rev-vdW-DF2. Only bare C atoms and chains become graphite, so any other fragments can jam the face, and delay that by over 100 K. Near or below the simulated amounts of C*, DFT's layers rebuild the face or react, so their saturation is unsure, and a real face may go on reacting."}], "agreement": {"margin": 25.0, "all methods but RPBE": {"on_each_member's_sign": {"agree": 9, "disagree": 0}, "on_each_pair's_order": {"agree": 25, "disagree": 0, "too_close_to_tell": 11}}, "all methods": {"on_each_member's_sign": {"agree": 9, "disagree": 0}, "on_each_pair's_order": {"agree": 25, "disagree": 0, "too_close_to_tell": 11}}, "r²SCAN+rVV10 against rev-vdW-DF2": {"on_each_member's_sign": {"agree": 9, "disagree": 0}, "on_each_pair's_order": {"agree": 27, "disagree": 0, "too_close_to_tell": 9}, "mean_difference": 16.7, "mean_absolute_difference_as_percent_of_the_mean_size": 5.7, "mean_absolute_difference_in_changes_between_members_as_percent_of_their_mean_size": 12.7}, "optB88-vdW against rev-vdW-DF2": {"on_each_member's_sign": {"agree": 8, "disagree": 0}, "on_each_pair's_order": {"agree": 23, "disagree": 0, "too_close_to_tell": 5}, "mean_difference": 28.1, "mean_absolute_difference_as_percent_of_the_mean_size": 6.9, "mean_absolute_difference_in_changes_between_members_as_percent_of_their_mean_size": 20.9}, "RPBE against rev-vdW-DF2": {"on_each_member's_sign": {"agree": 8, "disagree": 0}, "on_each_pair's_order": {"agree": 21, "disagree": 0, "too_close_to_tell": 7}, "mean_difference": 34.4, "mean_absolute_difference_as_percent_of_the_mean_size": 6.9, "mean_absolute_difference_in_changes_between_members_as_percent_of_their_mean_size": 16.6}}}, {"quantity": "the width of the film's window of self-limited growth up to 400 °C, in K (25 for each temperature in it)", "methods_and_checks": ["Our own mean-field simulations of thermal ALD on one face of the film, every 25 °C from 50 to 650 °C, with rate constants from plane-wave DFT: rev-vdW-DF2's structures and vibrations, and each functional's single points. Doses are 10 Pa of the precursor for 2 s and 100 Pa of each co-reactant for 10 s. optB88-vdW is close kin to rev-vdW-DF2, and RPBE has no dispersion, which can give a molecule a false barrier to landing. The model has only the film's own surface and buries free carbon only where a quantity says so, so it can miss the decomposition that ends a real window. It assumes that by-products never return, so that an uphill cycle can run, that a dose of Si or B limits itself, and that just one layer of a compound film can react in a cycle, and mixes freely. It also assumes that H and a co-reactant's own species don't crowd the precursor's, though in DFT's layers they do. Many windows rest on that, so a note gives rev-vdW-DF2's value with shared crowding where it differs. Each cycle has its own list of steps, whose choice can change a carbon-bearing precursor's growth hundreds of times, and decide whether there is any. A full layer can jam, since a step's products need their whole size in it, which can give a false lack of growth. Growth can be very sensitive to those sizes: making one residue 7% smaller cut one cycle's a hundredfold, and giving fragments that differ only in H their own sizes, in place of one, moved some onsets by over 200 K, in several functionals alike. Growth counts as the film's where it's near its composition, the precursor doesn't go on depositing with its residues, and no one foreign solid stays favoured, with over one atom a nm² of its foreign elements on the face, through all the doses (in unlimited growth, the precursor's) of the last cycle, or of most of the last ones where they swing. One usually is after some dose, so a real film may be impure. Growth doesn't count as self-limited where a longer dose of the precursor, or of a co-reactant with Al or Zn, was found to raise the deposit steeply, to several layers. All four functionals put every checked deposition from a halide, a carbonyl or RuO4 too far uphill, by about half of its enthalpy's mean size, so a lack of growth, or etching, may be false even where they agree. This model missed our pass mark against published processes (70% of each outcome right, and temperatures within 50 K, better than guessing their median and 75% in order). So did an earlier version, whose cases guided its changes. It ran at its own doses, on flat faces, and is fitted to no case, but wasn't built blind to any. Growth counted, self-limited or not, at any temperature that the paper tried, unless one foreign solid stayed favoured. The figures are rev-vdW-DF2's. Its new cases are too few for a pass. Of 6 processes that grew the metal, it grew it in 3, but all of those are just old cases with one more dose. In 6 that grew an oxide or a nitride, it grew no metal, but nothing else either. For 7 precursors, its temperatures of decomposition were a mean 219 K from the published ones (42% of the absolute temperature; +162 K with its sign), or 120 K (23%; +40 K) if their carbon can become graphite, against 85 K for guessing their median. Many of the published ones are only upper bounds, and one is disputed. On the old cases, which are no test of the changes, it grew the metal in 19 of the 24 that did (RPBE in 4, and rev-vdW-DF2 in 2 if every adsorbate crowds every other), and wrongly in 3 of the 11 that didn't. It was off by 78 K (16%; +58 K) in 18 lowest reported temperatures of growth, against 47 K for guessing, and by 267 K (50%; +255 K) in 8 of decomposition, or 126 K (24%; +37 K) with graphite, against 86 K. Temperatures outside 50 to 650 °C count as those ends, and without graphite 9 of the 15 precursors didn't decompose below 650 °C. Most of the processes that grew the metal burn the ligands of Ru, Rh or Ir, and none confirms the model's growth from a chloride, or of a silicide or an aluminide. The model also missed our pass mark on published processes for Co, Cu, Ni, Pt, W and four nitrides, with no silicide or aluminide among them. They were listed beforehand, but the model was then changed after runs on closely related cycles, and a few weren't calculated. In rev-vdW-DF2 it grew the metal in 13 of 15 that did (7 if every adsorbate crowds every other, and 4 in RPBE), though two of those were only a Cu precursor's own decomposition. The count stayed at 13 until more of nitrogen's steps were added, which made it 14, but that came after these results had been seen, so the gain is no test. It grew the metal in just 2 of 12 more that had been set aside as poorer tests. It grew a conducting nitride in 2 of 10 that did, and only from 450 °C. Of 28 that gave an oxide, another nitride or nothing, it wrongly grew the conductor in 11 (4 with that crowding), and nothing in 14. With O₂ or O₃ as the only co-reactant, all 12 processes of Co, Cu, Ni and W really gave oxides, but it gave the metal in 7. It was off by a mean 122 K (23% of the absolute temperature; +89 K with its sign) in 11 lowest reported temperatures of growth, most of all on the nitrides, against 79 K for guessing their median. In 11 temperatures of decomposition, many only bounds and none on Cu or Ni, it was off by 264 K (51%; +264 K), or 135 K (26%; +84 K) with graphite, against 66 K. Those figures count as 650 °C the 2 that didn't grow below that, and the 7 that didn't decompose (1 with graphite)."], "members": [{"member": "Al(CH3)3", "note": "The precursor's carbon has no sink in the model's main runs, so any that stays shuts the face, and limits the growth by assumption. A lack of deposition by the precursor alone, or a window's upper end, is therefore no sign that it's stable. In the other limit, if its carbon can also become graphite with no barrier, which may be too easy, the precursor alone first goes on depositing at 125 °C in rev-vdW-DF2. Only bare C atoms and chains become graphite, so any other fragments can jam the face, and delay that by over 100 K. Near or below the simulated amounts of C*, DFT's layers rebuild the face or react, so their saturation is unsure, and a real face may go on reacting.", "rev-vdW-DF2": 0.0, "r²SCAN+rVV10": 0.0, "optB88-vdW": 0.0, "RPBE": 0.0}, {"member": "B2H6", "note": "The precursor's carbon has no sink in the model's main runs, so any that stays shuts the face, and limits the growth by assumption. A lack of deposition by the precursor alone, or a window's upper end, is therefore no sign that it's stable. In the other limit, if its carbon can also become graphite with no barrier, which may be too easy, the precursor alone first goes on depositing at 125 °C in rev-vdW-DF2. Only bare C atoms and chains become graphite, so any other fragments can jam the face, and delay that by over 100 K. Near or below the simulated amounts of B* and C*, DFT's layers rebuild the face or react, so their saturation is unsure, and a real face may go on reacting.", "rev-vdW-DF2": 0.0, "r²SCAN+rVV10": 0.0, "optB88-vdW": 0.0, "RPBE": 0.0}, {"member": "CH3OH", "note": "The precursor's carbon has no sink in the model's main runs, so any that stays shuts the face, and limits the growth by assumption. A lack of deposition by the precursor alone, or a window's upper end, is therefore no sign that it's stable. In the other limit, if its carbon can also become graphite with no barrier, which may be too easy, the precursor alone first goes on depositing at 125 °C in rev-vdW-DF2. Only bare C atoms and chains become graphite, so any other fragments can jam the face, and delay that by over 100 K. Near or below the simulated amounts of C*, DFT's layers rebuild the face or react, so their saturation is unsure, and a real face may go on reacting.", "rev-vdW-DF2": 0.0, "r²SCAN+rVV10": 0.0, "optB88-vdW": 0.0, "RPBE": 0.0}, {"member": "H2", "note": "With shared crowding, 0 K. The precursor's own deposition leaves 0 K of rev-vdW-DF2's window if its carbon can also become graphite with no barrier. At 275 °C rev-vdW-DF2 favours solid C after Rh(acac)(CO)2, by 0.77 eV an atom. The model keeps such atoms on top, for another dose to remove, so a real film may be less pure, or that solid. The precursor's carbon has no sink in the model's main runs, so any that stays shuts the face, and limits the growth by assumption. A lack of deposition by the precursor alone, or a window's upper end, is therefore no sign that it's stable. In the other limit, if its carbon can also become graphite with no barrier, which may be too easy, the precursor alone first goes on depositing at 125 °C in rev-vdW-DF2. Only bare C atoms and chains become graphite, so any other fragments can jam the face, and delay that by over 100 K. Near or below the simulated amounts of C*, DFT's layers rebuild the face or react, so their saturation is unsure, and a real face may go on reacting.", "rev-vdW-DF2": 275.0, "r²SCAN+rVV10": 275.0, "optB88-vdW": 0.0, "RPBE": 0.0}, {"member": "H2O", "note": "With shared crowding, 0 K. The precursor's own deposition leaves 0 K of rev-vdW-DF2's window if its carbon can also become graphite with no barrier. At 325 °C rev-vdW-DF2 favours solid C after Rh(acac)(CO)2, by 0.77 eV an atom. The model keeps such atoms on top, for another dose to remove, so a real film may be less pure, or that solid. The precursor's carbon has no sink in the model's main runs, so any that stays shuts the face, and limits the growth by assumption. A lack of deposition by the precursor alone, or a window's upper end, is therefore no sign that it's stable. In the other limit, if its carbon can also become graphite with no barrier, which may be too easy, the precursor alone first goes on depositing at 125 °C in rev-vdW-DF2. Only bare C atoms and chains become graphite, so any other fragments can jam the face, and delay that by over 100 K. Near or below the simulated amounts of C* and O*, DFT's layers rebuild the face or react, so their saturation is unsure, and a real face may go on reacting.", "rev-vdW-DF2": 200.0, "r²SCAN+rVV10": 175.0, "optB88-vdW": 225.0, "RPBE": 150.0}, {"member": "HCOOH", "note": "The precursor's own deposition leaves 0 K of rev-vdW-DF2's window if its carbon can also become graphite with no barrier. At 400 °C rev-vdW-DF2 favours solid C after Rh(acac)(CO)2, by 0.72 eV an atom. The model keeps such atoms on top, for another dose to remove, so a real film may be less pure, or that solid. The precursor's carbon has no sink in the model's main runs, so any that stays shuts the face, and limits the growth by assumption. A lack of deposition by the precursor alone, or a window's upper end, is therefore no sign that it's stable. In the other limit, if its carbon can also become graphite with no barrier, which may be too easy, the precursor alone first goes on depositing at 125 °C in rev-vdW-DF2. Only bare C atoms and chains become graphite, so any other fragments can jam the face, and delay that by over 100 K. Near or below the simulated amounts of C*, DFT's layers rebuild the face or react, so their saturation is unsure, and a real face may go on reacting.", "rev-vdW-DF2": 25.0, "r²SCAN+rVV10": 0.0, "optB88-vdW": 25.0, "RPBE": 0.0}, {"member": "N2H4", "note": "The precursor's carbon has no sink in the model's main runs, so any that stays shuts the face, and limits the growth by assumption. A lack of deposition by the precursor alone, or a window's upper end, is therefore no sign that it's stable. In the other limit, if its carbon can also become graphite with no barrier, which may be too easy, the precursor alone first goes on depositing at 125 °C in rev-vdW-DF2. Only bare C atoms and chains become graphite, so any other fragments can jam the face, and delay that by over 100 K. Near or below the simulated amounts of C*, DFT's layers rebuild the face or react, so their saturation is unsure, and a real face may go on reacting.", "rev-vdW-DF2": 0.0, "r²SCAN+rVV10": 0.0, "optB88-vdW": 0.0, "RPBE": 0.0}, {"member": "NH3", "note": "The precursor's carbon has no sink in the model's main runs, so any that stays shuts the face, and limits the growth by assumption. A lack of deposition by the precursor alone, or a window's upper end, is therefore no sign that it's stable. In the other limit, if its carbon can also become graphite with no barrier, which may be too easy, the precursor alone first goes on depositing at 125 °C in rev-vdW-DF2. Only bare C atoms and chains become graphite, so any other fragments can jam the face, and delay that by over 100 K. Near or below the simulated amounts of C* and N*, DFT's layers rebuild the face or react, so their saturation is unsure, and a real face may go on reacting.", "rev-vdW-DF2": 0.0, "r²SCAN+rVV10": 0.0, "optB88-vdW": 0.0, "RPBE": 0.0}, {"member": "O2", "note": "With shared crowding, 25 K. The precursor's own deposition leaves 50 K of rev-vdW-DF2's window if its carbon can also become graphite with no barrier. At 250 °C rev-vdW-DF2 favours solid C after Rh(acac)(CO)2, by 0.76 eV an atom; and RhO2 after O2, by 0.48 eV an atom. The model keeps such atoms on top, for another dose to remove, so a real film may be less pure, or that solid. The precursor's carbon has no sink in the model's main runs, so any that stays shuts the face, and limits the growth by assumption. A lack of deposition by the precursor alone, or a window's upper end, is therefore no sign that it's stable. In the other limit, if its carbon can also become graphite with no barrier, which may be too easy, the precursor alone first goes on depositing at 125 °C in rev-vdW-DF2. Only bare C atoms and chains become graphite, so any other fragments can jam the face, and delay that by over 100 K. RhO2 leaves as fast as its vapour pressure in the model allows at 350 to 425 °C in RPBE. That rate is an upper bound, and the pressure can be several powers of ten off, so any etching, onset or end of growth there is unsure. At 100 °C in rev-vdW-DF2 the cycles don't settle, but swing, and their mean is given. Such swings need the model's uniform layer, and may not be real. Up to 400 °C the film is etched as RhO2 in only some functionals (400 °C in RPBE), so that may be their error. At 400 °C that gas's vapour pressure is about 1e-16 Pa in rev-vdW-DF2, 1e-21 Pa in r²SCAN+rVV10, 1e-17 Pa in optB88-vdW and 1e-4 Pa in RPBE. Near or below the simulated amounts of C* and O*, DFT's layers rebuild the face or react, so their saturation is unsure, and a real face may go on reacting.", "rev-vdW-DF2": 325.0, "r²SCAN+rVV10": 325.0, "optB88-vdW": 250.0, "RPBE": 300.0}, {"member": "O2 and then H2", "note": "With shared crowding, 250 K. The precursor's own deposition leaves 100 K of rev-vdW-DF2's window if its carbon can also become graphite with no barrier. At 225 °C rev-vdW-DF2 favours solid C after Rh(acac)(CO)2, by 0.73 eV an atom; and RhO2 after O2, by 0.50 eV an atom. The model keeps such atoms on top, for another dose to remove, so a real film may be less pure, or that solid. The precursor's carbon has no sink in the model's main runs, so any that stays shuts the face, and limits the growth by assumption. A lack of deposition by the precursor alone, or a window's upper end, is therefore no sign that it's stable. In the other limit, if its carbon can also become graphite with no barrier, which may be too easy, the precursor alone first goes on depositing at 125 °C in rev-vdW-DF2. Only bare C atoms and chains become graphite, so any other fragments can jam the face, and delay that by over 100 K. RhO2 leaves as fast as its vapour pressure in the model allows at 350 to 425 °C in RPBE. That rate is an upper bound, and the pressure can be several powers of ten off, so any etching, onset or end of growth there is unsure. At 75 °C in optB88-vdW the cycles don't settle, but swing, and their mean is given. Such swings need the model's uniform layer, and may not be real. Up to 400 °C the film is etched as RhO2 in only some functionals (400 °C in RPBE), so that may be their error. At 400 °C that gas's vapour pressure is about 1e-16 Pa in rev-vdW-DF2, 1e-21 Pa in r²SCAN+rVV10, 1e-17 Pa in optB88-vdW and 1e-4 Pa in RPBE. Near or below the simulated amounts of C* and O*, DFT's layers rebuild the face or react, so their saturation is unsure, and a real face may go on reacting.", "rev-vdW-DF2": 375.0, "r²SCAN+rVV10": 350.0, "optB88-vdW": 350.0, "RPBE": 325.0}, {"member": "O3", "note": "With shared crowding, 25 K. The precursor's own deposition leaves 50 K of rev-vdW-DF2's window if its carbon can also become graphite with no barrier. At 250 °C rev-vdW-DF2 favours solid C after Rh(acac)(CO)2, by 0.76 eV an atom; and RhO2 after O3, by 0.48 eV an atom. The model keeps such atoms on top, for another dose to remove, so a real film may be less pure, or that solid. The precursor's carbon has no sink in the model's main runs, so any that stays shuts the face, and limits the growth by assumption. A lack of deposition by the precursor alone, or a window's upper end, is therefore no sign that it's stable. In the other limit, if its carbon can also become graphite with no barrier, which may be too easy, the precursor alone first goes on depositing at 125 °C in rev-vdW-DF2. Only bare C atoms and chains become graphite, so any other fragments can jam the face, and delay that by over 100 K. RhO2 leaves as fast as its vapour pressure in the model allows at 350 to 450 °C in RPBE. That rate is an upper bound, and the pressure can be several powers of ten off, so any etching, onset or end of growth there is unsure. At 100 °C in rev-vdW-DF2 the cycles don't settle, but swing, and their mean is given. Such swings need the model's uniform layer, and may not be real. Up to 400 °C the film is etched as RhO2 in only some functionals (400 °C in RPBE), so that may be their error. At 400 °C that gas's vapour pressure is about 1e-16 Pa in rev-vdW-DF2, 1e-21 Pa in r²SCAN+rVV10, 1e-17 Pa in optB88-vdW and 1e-4 Pa in RPBE. Near or below the simulated amounts of C* and O*, DFT's layers rebuild the face or react, so their saturation is unsure, and a real face may go on reacting.", "rev-vdW-DF2": 325.0, "r²SCAN+rVV10": 325.0, "optB88-vdW": 250.0, "RPBE": 300.0}, {"member": "O3 and then H2", "note": "With shared crowding, 250 K. The precursor's own deposition leaves 100 K of rev-vdW-DF2's window if its carbon can also become graphite with no barrier. At 225 °C rev-vdW-DF2 favours solid C after Rh(acac)(CO)2, by 0.73 eV an atom; and RhO2 after O3, by 0.50 eV an atom. The model keeps such atoms on top, for another dose to remove, so a real film may be less pure, or that solid. The precursor's carbon has no sink in the model's main runs, so any that stays shuts the face, and limits the growth by assumption. A lack of deposition by the precursor alone, or a window's upper end, is therefore no sign that it's stable. In the other limit, if its carbon can also become graphite with no barrier, which may be too easy, the precursor alone first goes on depositing at 125 °C in rev-vdW-DF2. Only bare C atoms and chains become graphite, so any other fragments can jam the face, and delay that by over 100 K. RhO2 leaves as fast as its vapour pressure in the model allows at 350 to 450 °C in RPBE. That rate is an upper bound, and the pressure can be several powers of ten off, so any etching, onset or end of growth there is unsure. At 75 °C in optB88-vdW the cycles don't settle, but swing, and their mean is given. Such swings need the model's uniform layer, and may not be real. Up to 400 °C the film is etched as RhO2 in only some functionals (400 °C in RPBE), so that may be their error. At 400 °C that gas's vapour pressure is about 1e-16 Pa in rev-vdW-DF2, 1e-21 Pa in r²SCAN+rVV10, 1e-17 Pa in optB88-vdW and 1e-4 Pa in RPBE. Near or below the simulated amounts of C* and O*, DFT's layers rebuild the face or react, so their saturation is unsure, and a real face may go on reacting.", "rev-vdW-DF2": 375.0, "r²SCAN+rVV10": 350.0, "optB88-vdW": 350.0, "RPBE": 325.0}, {"member": "Si2H6", "note": "The precursor's carbon has no sink in the model's main runs, so any that stays shuts the face, and limits the growth by assumption. A lack of deposition by the precursor alone, or a window's upper end, is therefore no sign that it's stable. In the other limit, if its carbon can also become graphite with no barrier, which may be too easy, the precursor alone first goes on depositing at 125 °C in rev-vdW-DF2. Only bare C atoms and chains become graphite, so any other fragments can jam the face, and delay that by over 100 K. Near or below the simulated amounts of C*, DFT's layers rebuild the face or react, so their saturation is unsure, and a real face may go on reacting.", "rev-vdW-DF2": 0.0, "r²SCAN+rVV10": 0.0, "optB88-vdW": 0.0, "RPBE": 0.0}, {"member": "SiH4", "note": "The precursor's carbon has no sink in the model's main runs, so any that stays shuts the face, and limits the growth by assumption. A lack of deposition by the precursor alone, or a window's upper end, is therefore no sign that it's stable. In the other limit, if its carbon can also become graphite with no barrier, which may be too easy, the precursor alone first goes on depositing at 125 °C in rev-vdW-DF2. Only bare C atoms and chains become graphite, so any other fragments can jam the face, and delay that by over 100 K. Near or below the simulated amounts of C*, DFT's layers rebuild the face or react, so their saturation is unsure, and a real face may go on reacting.", "rev-vdW-DF2": 0.0, "r²SCAN+rVV10": 0.0, "optB88-vdW": 0.0, "RPBE": 0.0}], "agreement": {"margin": 25.0, "all methods but RPBE": {"on_each_member's_sign": {"agree": 5, "disagree": 0, "too_close_to_tell": 9}, "on_each_pair's_order": {"agree": 46, "disagree": 1, "too_close_to_tell": 44}}, "all methods": {"on_each_member's_sign": {"agree": 5, "disagree": 0, "too_close_to_tell": 9}, "on_each_pair's_order": {"agree": 46, "disagree": 1, "too_close_to_tell": 44}}, "r²SCAN+rVV10 against rev-vdW-DF2": {"on_each_member's_sign": {"agree": 6, "disagree": 0, "too_close_to_tell": 8}, "on_each_pair's_order": {"agree": 57, "disagree": 0, "too_close_to_tell": 34}, "mean_difference": -7.14, "mean_absolute_difference_as_percent_of_the_mean_size": 5.3, "mean_absolute_difference_in_changes_between_members_as_percent_of_their_mean_size": 6.2}, "optB88-vdW against rev-vdW-DF2": {"on_each_member's_sign": {"agree": 5, "disagree": 0, "too_close_to_tell": 9}, "on_each_pair's_order": {"agree": 50, "disagree": 1, "too_close_to_tell": 40}, "mean_difference": -32.1, "mean_absolute_difference_as_percent_of_the_mean_size": 26.3, "mean_absolute_difference_in_changes_between_members_as_percent_of_their_mean_size": 35.2}, "RPBE against rev-vdW-DF2": {"on_each_member's_sign": {"agree": 5, "disagree": 0, "too_close_to_tell": 9}, "on_each_pair's_order": {"agree": 48, "disagree": 1, "too_close_to_tell": 42}, "mean_difference": -35.7, "mean_absolute_difference_as_percent_of_the_mean_size": 26.3, "mean_absolute_difference_in_changes_between_members_as_percent_of_their_mean_size": 31.8}}}]}